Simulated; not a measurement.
{"formula": "RbRa2IO6", "space_group": "R-3", "property": "orbital make-up of the electronic states", "method": {"name": "r²SCAN, with Löwdin's projections of the states", "program": "our DFT code", "known_error": "In our tests on 61 crystals, our DFT code and VASP agreed within 0.05 eV on a centre and 1 point on a share nine times in ten, but another choice of orbitals often changes a share by 10 to 60% of itself, and typically moves a centre by 0.1 eV, or by 0.3 for an early metal's d and 0.7 for a metal's p."}, "notes": ["Our DFT code projects the states on free atoms' orbitals, made orthogonal by Löwdin's method, and our own script averages over energy, so counts and shares are approximate.", "A shell's centre is the mean energy of the middle 80% of its filled states, over all its element's atoms, and its marks are the means around their 10% and 90% points. Its count includes its share of the bonds, so a formally empty shell has one too.", "What a shell has below the lowest energy that is counted, as in the 2s bands of N, O and F, is left out, so its count can be short.", "Energies are from the valence-band top, and states are counted down to −12 eV, or −17 for Rb 4p. A shell may have gaps between its marks, so its centre is a mean and needn't be a level. Weight in a distant band can pull a mark far out, and the centre too.", "The shares of the highest filled and the lowest empty state are means over any states that are degenerate with them. Those within 0.3 eV can differ, since a flatter band nearby can outweigh that state.", "The empty d shell of Ra is projected on for the shares, and not for the counts.", "The d shell of Ra is wide enough to take in part of the neighbours' states, so its weight in the filled states can be too high.", "These states are calculated without spin–orbit coupling, which would split I 5p and Rb 4p.", "The remaining notes are on the crystal's structure and ground state.", "Nearly all the compounds of Ra from which the hull is built are copies of like elements' compounds, so a missing competing phase is likelier than usual.", "The gap in r²SCAN is typically 20 to 30% too narrow, by our tests."], "caution": "Some of these results are doubtful; see the notes after them.", "structure": {"cell": {"a": 6.414, "c": 14.976}, "sites": [["Rb", "3a", 0, 0, 0], ["Ra", "6c", 0, 0, 0.2529], ["I", "3b", 0, 0, 0.5], ["O", "18f", 0.0695, 0.2675, 0.573]], "relaxed_in": "r²SCAN", "starting_structure": "a guess, made by putting other elements into another crystal's structure, with its cell estimated from like compounds, by learned potentials and a fit to DFT's volumes"}, "values": {"filled_shells": {"Rb 4p": {"electrons_per_atom": 5.9, "centre_eV": -8.91, "lower_mark_eV": -9.7, "upper_mark_eV": -7.6}, "I 5p": {"electrons_per_atom": 1.4, "centre_eV": -5.33, "lower_mark_eV": -6.1, "upper_mark_eV": -5.1}, "O 2p": {"electrons_per_atom": 5.2, "centre_eV": -1.79, "lower_mark_eV": -5.5, "upper_mark_eV": -0.2}}, "shares_within_0.3_eV_of_the_valence_band_top_percent": {"O 2p": 96, "Ra 6d": 2, "the rest": 2}, "shares_within_0.3_eV_of_the_conduction_band_bottom_percent": {"O 2p": 39, "Ra 6d": 1, "the rest": 60}, "shares_of_the_highest_filled_state_percent": {"O 2p": 96, "Ra 6d": 1, "the rest": 2}, "shares_of_the_lowest_empty_state_percent": {"O 2p": 35, "the rest": 65}}, "ground_state": {"method": "r²SCAN", "program": "our DFT code", "energy_above_hull_meV_per_atom": 0, "magnetic_order": "none"}, "notes_on_the_results": {"notes": ["The highest energy at which Rb 4p holds most of the states is −8.22 eV, and the next band begins 2.55 eV above that.", "The rest of the states lies in shells that aren't named, such as most elements' outer s, or in no orbital, as between the atoms. At the conduction-band bottom it is so large that the named shells are a poor description. Most metals' empty p shells aren't projected on, so their neighbours' counts and shares take in part of that weight."]}, "run_times": {"this_property": ["Our DFT code, r²SCAN single point with density of states, 2 runs (10 atoms, 5×5×5 k-mesh, 11×11×11 k-mesh for the density of states): 12 to 22 s each on 16 vCPUs.", "Of these, the runs added for the analysis of the shells (methods run: r²SCAN) used 3.2 vCPU-minutes.", "Of these, the runs added for the analysis of the band edges (methods run: r²SCAN) used 5.9 vCPU-minutes.", "A calculation may also rest on runs that weren't added for it."]}}